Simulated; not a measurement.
{"material": "I4₁md TaP(001) on P-3m1 CaMg₂Bi₂(0001)", "family": "metals on semiconductors and insulators", "design": {"substrate": "CaMg2Bi2", "film": "TaP", "fit": 1}, "method": "One abrupt interface between two stoichiometric slabs in vacuum, at 0 K, with the film strained to the substrate. The bulk runs that line the slabs up are on that build too, but HSE06's edges are from an earlier one, and keep the places that they have there against the middle of r²SCAN+rVV10's gap. Indices are on the axes of each space group's standard setting. Each crystal was relaxed beforehand in r²SCAN+rVV10 in VASP. The learned potential PET-MAD ranked its faces and endings, and with D3 chose the arrangement, and but for magnetic metals and some other magnets set the film's thinning and inner displacements and each slab's far face, which DFT holds as they are. On earlier builds of our DFT code (PAW, 480 eV, dipole correction), r²SCAN+rVV10 first relaxed up to 6 Å on each side of the interface, and the same atoms of each slab alone, for up to three pairs of endings. The reported pair is the one that then had the highest work of separation less the cost of its two cuts, which is the potential's less what the bare slabs gain in DFT. The (001) of TaP is cut with its metal outermost. Wherever its bare slab's outer plane isn't yet wholly of P, the method starts that slab again with its outer bilayer slid and turned over, so that each Ta lies over an atom of P in the next bilayer, and each P over one of Ta. The film is then joined to the substrate again. PET-MAD, with D3, tries 48 placings of the two relaxed slabs as rigid bodies, and r²SCAN+rVV10 relaxes the best. That cell ends 0.36 J/m² below the first, so it's reported, and its positions from the learned potential are that placing's. In the reported joined cell, TaP's outer plane is wholly of P. The other bare slab is the search's own, and may not be its lowest. Band edges are those of the unstrained bulk crystals in HSE06, plus any spin–orbit shift, lined up by the atoms' potentials in each slab's middle, and followed to the interface along any field there. The spin–orbit shifts of CaMg₂Bi₂ are HSE06's own, on that build. They're how far the whole zone's edges move, against the mean potential, when the coupling is turned on.", "check_against_measurements": {"summary": "The barriers were compared with published measurements on 249 pairs, whatever face was measured and with a pair's two barriers related by its measured gap, and were 0.45 eV off for electrons and 0.53 for holes (root mean square), with the largest misses on wide gaps. Their differences between two substrates under one metal beat predicting none, though for electrons only narrowly without the gaps of over 5 eV, but those between two metals on one substrate didn't: they were 0.44 eV off against 0.38, though 70% of those measured at 0.2 eV or more had the right sign. The works were compared with those of 62 pairs, mostly from liquid drops on ceramics or glass and then raised by 28% (the median by which the solid metals' calculated surface energies exceed their liquids' measured surface tensions), and were 0.76 J/m² too high on average, most of all on nitrides, SiC and diamond, and their differences were worse than predicting none (1.04 against 0.54 J/m²). The dipole is unchecked. Where two metals' barriers were calculated to differ by 0.65 eV or more, the measured difference was typically a third of that, so a ranking of metals is the calculation's, and may not hold in real contacts. The 25 electron barriers that were calculated at 0.6 eV or less, with 1.5 eV or more for holes, were 0.5 eV too low on average. About a fifth of the library was added after this comparison: most of its magnets, ordered alloys and semimetals, every crystal of over 24 atoms, and those with Pr, Nd or a noble gas. Eleven electron barriers with those metals, seven of them Cr's, were then 0.77 eV off, or 0.43 without Cr on BN, which was 2.2 eV too low. Three more were stopped unfinished.", "properties": {"electron barrier": {"bar": "missed, with an error in a change of substrate of 0.63 eV, against a bar of 0.40 and 1.31 for predicting no change", "least_change_taken_as_resolved": "0.65 eV"}, "hole barrier": {"bar": "missed, with an error in a change of substrate of 0.80 eV, against a bar of 0.40 and 1.71 for predicting no change", "least_change_taken_as_resolved": "0.8 eV"}}, "failed": {"a barrier's change between two metals on one substrate": "an error of 0.44 eV, against a bar of 0.40 and 0.38 for predicting no change", "work of separation": "an error in a change of 1.04 J/m², against a bar of 0.45 and 0.54 for predicting no change"}}, "known_limit": "Against measurements of liquid metals on crystals with a gap, this method's works of separation did worse than predicting no change. They are those of ideal, clean faces, and can be many times the measured ones, above all on diamond, SiC and nitrides.", "warnings": ["Nothing tests how far the two crystals would react in time, or whether this interface could be grown. Other faces, endings or oxygen contents can give very different values."], "caution": "Some of these results are doubtful; see the notes after them.", "substrate": {"formula": "CaMg2Bi2", "space_group": "P-3m1", "lattice_lengths_A": [4.734, 4.734, 7.651], "face": "(0001)", "cells_in_the_ending": 1, "outer_planes_before_relaxing": "Mg, Bi at 1.0 Å, Ca at 2.8 Å", "on_the_relaxed_bare_face": "each element's outermost atom lies at a depth of 0.0 Å for Mg, 0.6 Å for Bi and 2.6 Å for Ca", "hse06_gap_eV": 0.5, "r2scan_rvv10_gap_without_spin_orbit_coupling_eV": 1.05, "spin_orbit_coupling_included": true, "bare_ionisation_energy_eV": 3.22, "bare_electron_affinity_eV": 2.72}, "film": {"formula": "TaP", "space_group": "I4_1md", "lattice_lengths_A": [3.318, 3.318, 11.35], "face": "(001)", "cells_in_the_ending": 1, "outer_planes_before_relaxing": "Ta, P at 0.9 Å, Ta at 2.8 Å", "on_the_relaxed_bare_face": "each element's outermost atom lies at a depth of 0.0 Å for P and 0.9 Å for Ta", "note": "The lattice lengths are the unstrained crystal's, and the bare levels the strained film's.", "bare_work_function_eV": 4.48}, "fit": "5 cells of TaP(001) on 3 of CaMg₂Bi₂(0001), with [1-10] along [11-20], in 58.2 Å² and 95 atoms; the film is strained by +4.9% and +0.9% in the plane and −2.1% along its normal", "values": {"electron_barrier_eV": null, "hole_barrier_eV": null, "work_of_separation_J_per_m2": 0.74, "shortest_distance_across_A": 2.58, "interface_dipole_eV": null}, "standard_errors": {"electron_barrier_eV": null, "hole_barrier_eV": null, "interface_dipole_eV": null}, "definitions": {"electron_barrier_eV": "The substrate's conduction edge less the Fermi level.", "hole_barrier_eV": "The Fermi level less the substrate's valence edge.", "work_of_separation_J_per_m2": "The energy to part the interface into two relaxed slabs, with the film still strained.", "shortest_distance_across_A": "The shortest distance between an atom of the substrate and one of the film.", "interface_dipole_eV": "How far joining raises the film's levels against the substrate's, from where a common vacuum level puts them.", "standard_errors": "Rough allowances for a field in a slab, charge in r²SCAN's bands or a semimetal's gap on the k-mesh. They aren't statistical, and leave out the method's own error."}, "search": ["the learned potential PET-MAD, with D3's dispersion, relaxed 32 placings, and has a work of separation of 2.16 J/m² for the first joined cell, against its own bare slabs", "CaMg₂Bi₂ ends, before relaxing and in one cell of its face, in Mg, Bi at 1.0 Å, Ca at 2.8 Å", "TaP ends, before relaxing and in one cell of its face, in Ta, P at 0.9 Å, Ta at 2.8 Å"], "other_endings": [], "bonding": "shortest distance across 2.58 Å (P–Mg, the film's atom first); contacts within 1.17 times their covalent radii and 0.7 Å of both atoms' shortest: P–Mg 3.4 per nm² at 2.58–2.61 Å, Ta–Mg 1.7 per nm² at 3.04 Å", "structure": {"cell_A": [[4.734, 0.0, 0.0], [-2.367, 12.3, 0.0], [0.0, 0.0, 48.0]], "symbols": "Mg Bi Ca Bi Mg Mg Bi Ca Bi Mg Mg Bi Ca Bi Mg Mg Bi Ca Bi Mg Mg Bi Ca Bi Mg Mg Bi Ca Bi Mg Mg Bi Ca Bi Mg Mg Bi Ca Bi Mg Mg Bi Ca Bi Mg P Ta P Ta P Ta P Ta P Ta P Ta P Ta P Ta P Ta P Ta P Ta P Ta P Ta P Ta P Ta P Ta P Ta P Ta P Ta P Ta P Ta P Ta P Ta P Ta P Ta", "substrate_atoms": 45, "positions_from_the_learned_potential_A": [[2.37, 1.37, 6.54], [0.0, 2.74, 7.16], [0.0, 0.0, 9.12], [2.37, 1.37, 10.98], [0.0, 2.73, 11.98], [2.37, 1.37, 13.95], [0.0, 2.73, 14.94], [0.0, 0.0, 16.79], [2.37, 1.37, 18.64], [0.0, 2.73, 19.63], [2.37, 1.37, 21.6], [-0.0, 2.73, 22.59], [2.36, 12.3, 24.45], [2.36, 1.36, 26.42], [-0.01, 2.73, 27.03], [-0.0, 5.47, 6.54], [2.37, 6.84, 7.16], [2.37, 4.1, 9.12], [0.0, 5.47, 10.98], [2.37, 6.83, 11.98], [0.0, 5.47, 13.95], [2.37, 6.83, 14.94], [2.37, 4.1, 16.79], [0.0, 5.47, 18.64], [2.37, 6.83, 19.63], [0.0, 5.47, 21.6], [2.37, 6.83, 22.59], [2.36, 4.1, 24.45], [-0.0, 5.46, 26.42], [2.36, 6.83, 27.03], [2.37, 9.57, 6.54], [0.0, 10.94, 7.16], [0.0, 8.2, 9.12], [2.37, 9.57, 10.98], [-0.0, 10.93, 11.98], [2.37, 9.57, 13.95], [-0.0, 10.93, 14.94], [0.0, 8.2, 16.79], [2.37, 9.57, 18.64], [-0.0, 10.93, 19.63], [2.37, 9.57, 21.6], [-0.0, 10.93, 22.59], [-0.0, 8.2, 24.45], [2.36, 9.56, 26.43], [-0.01, 10.93, 27.03], [3.61, 3.94, 41.46], [1.24, 3.94, 40.61], [2.43, 2.71, 38.68], [2.43, 5.17, 37.75], [1.24, 3.95, 35.89], [3.61, 3.95, 34.99], [2.42, 5.18, 33.14], [2.42, 2.72, 32.3], [0.06, 0.26, 29.64], [0.06, 7.63, 30.5], [-1.13, 8.86, 41.46], [1.24, 8.86, 40.61], [2.43, 7.63, 38.68], [2.43, 10.09, 37.75], [1.24, 8.86, 35.89], [-1.13, 8.87, 34.99], [2.42, 10.1, 33.14], [2.42, 7.64, 32.3], [2.42, 7.64, 29.65], [0.06, 2.71, 30.5], [1.24, 6.4, 41.46], [-1.12, 6.4, 40.61], [0.06, 5.17, 38.68], [0.06, 7.63, 37.75], [-1.13, 6.41, 35.89], [1.24, 6.41, 34.99], [0.06, 7.64, 33.14], [0.06, 5.18, 32.3], [0.06, 5.17, 29.65], [2.42, 0.26, 30.5], [1.24, 1.48, 41.46], [3.61, 1.48, 40.61], [0.06, 0.25, 38.68], [0.06, 2.71, 37.75], [3.61, 1.49, 35.89], [1.24, 1.49, 34.99], [0.06, 2.72, 33.14], [0.06, 0.25, 32.3], [2.42, 2.72, 29.64], [2.42, 10.1, 30.5], [1.24, 11.32, 41.46], [-1.12, 11.32, 40.61], [0.06, 10.09, 38.68], [2.43, 0.25, 37.75], [-1.13, 11.32, 35.89], [1.24, 11.33, 34.99], [2.42, 0.26, 33.14], [0.06, 10.09, 32.3], [0.06, 10.1, 29.65], [2.42, 5.17, 30.5]], "relaxed_positions_A": [[2.37, 1.37, 6.54], [0.0, 2.74, 7.16], [0.0, 0.0, 9.12], [2.37, 1.37, 10.98], [0.0, 2.73, 11.98], [2.37, 1.37, 13.95], [0.0, 2.73, 14.94], [0.0, 0.0, 16.79], [2.37, 1.37, 18.64], [0.0, 2.73, 19.63], [2.37, 1.37, 21.6], [0.0, 2.72, 22.6], [2.38, 12.3, 24.48], [2.4, 1.33, 26.41], [0.03, 2.77, 27.38], [-0.0, 5.47, 6.54], [2.37, 6.84, 7.16], [2.37, 4.1, 9.12], [0.0, 5.47, 10.98], [2.37, 6.83, 11.98], [0.0, 5.47, 13.95], [2.37, 6.83, 14.94], [2.37, 4.1, 16.79], [0.0, 5.47, 18.64], [2.37, 6.83, 19.63], [0.0, 5.47, 21.6], [2.37, 6.84, 22.6], [2.38, 4.08, 24.44], [0.01, 5.46, 26.2], [2.38, 6.82, 27.1], [2.37, 9.57, 6.54], [0.0, 10.94, 7.16], [0.0, 8.2, 9.12], [2.37, 9.57, 10.98], [0.0, 10.93, 11.98], [2.37, 9.57, 13.95], [0.0, 10.93, 14.94], [0.0, 8.2, 16.79], [2.37, 9.57, 18.64], [0.0, 10.93, 19.63], [2.37, 9.57, 21.6], [0.0, 10.94, 22.6], [0.01, 8.24, 24.46], [2.38, 9.6, 26.38], [0.01, 10.92, 27.21], [3.59, 3.94, 41.36], [1.22, 3.95, 40.51], [2.41, 2.72, 38.58], [2.41, 5.18, 37.65], [1.22, 3.95, 35.79], [3.58, 3.95, 34.88], [2.41, 5.19, 33.04], [2.4, 2.7, 32.2], [0.03, 0.35, 29.5], [0.04, 7.51, 30.42], [-1.15, 8.86, 41.36], [1.22, 8.87, 40.51], [2.41, 7.64, 38.58], [2.41, 10.1, 37.65], [1.22, 8.87, 35.79], [-1.15, 8.87, 34.88], [2.4, 10.1, 33.02], [2.4, 7.67, 32.21], [2.41, 7.61, 29.59], [0.02, 2.75, 30.42], [1.22, 6.4, 41.36], [-1.15, 6.41, 40.51], [0.04, 5.18, 38.58], [0.04, 7.64, 37.65], [-1.15, 6.41, 35.79], [1.22, 6.41, 34.88], [0.04, 7.66, 33.04], [0.04, 5.22, 32.23], [0.03, 5.12, 29.53], [2.4, 0.37, 30.31], [1.22, 1.48, 41.36], [3.59, 1.49, 40.51], [0.04, 0.26, 38.58], [0.04, 2.72, 37.65], [3.59, 1.49, 35.79], [1.22, 1.49, 34.88], [0.03, 2.71, 33.02], [0.04, 0.21, 32.17], [2.39, 2.77, 29.47], [2.4, 10.2, 30.31], [1.22, 11.32, 41.36], [-1.15, 11.33, 40.51], [0.04, 10.1, 38.58], [2.41, 0.26, 37.65], [-1.15, 11.33, 35.79], [1.22, 11.33, 34.88], [2.4, 0.25, 33.02], [0.03, 10.1, 32.2], [0.03, 10.04, 29.64], [2.4, 5.1, 30.44]], "largest_force_eV_per_A": 0.07}, "notes_on_the_results": {"warnings": ["The Fermi level has reached r²SCAN's own valence band, whose carriers hold it back, so the barriers are less sure. The edges are read just behind the relaxed atoms.", "TaP has few states at its Fermi level, which its faces, strain or doping can therefore move, and it's calculated without spin–orbit coupling.", "The joined cell has rearranged, moving an atom of Ta in TaP by 2.1 Å, and another search could end elsewhere.", "Alone, the slab of TaP has rearranged, moving an atom of Ta by 2.0 Å, much as in the joined cell. Its bare levels are that slab's, and the work is measured against it.", "The new slab is one more start, and not a search of the face's reconstructions, and the second joined cell is one more placing. A lower joined cell would have a higher work, and could have another line-up and dipole. The comparison with measurements had each search's own bare slabs and joined cell, so it doesn't test a work that is found this way.", "The comparison with measurements had no search of the whole zone, and took every spin–orbit shift from r²SCAN, so it doesn't test how the edges of CaMg₂Bi₂ are found here."], "why_null": "Values of electron_barrier_eV, hole_barrier_eV and interface_dipole_eV that aren't known to be sound are left out."}, "run_times": ["structure search with the learned potential PET-MAD and D3 (95 atoms): 135 s on 16 vCPUs (Intel Xeon).", "r²SCAN+rVV10 potentials and edges of a bulk crystal in our DFT code (5 atoms): 5 s on 16 vCPUs (AMD EPYC).", "HSE06 band edges of a bulk crystal in our DFT code (5 atoms): 15 s on 16 vCPUs (AMD EPYC).", "r²SCAN+rVV10 relaxation of a slab in our DFT code, 3 runs (45 to 95 atoms): 36 to 492 s each on 16 vCPUs (Intel Xeon).", "r²SCAN+rVV10 single point of a slab in our DFT code (95 atoms): 267 s on 60 vCPUs (AMD EPYC).", "r²SCAN+rVV10 single point of a slab in our DFT code, 2 runs (45 to 50 atoms): 268 to 332 s each on 16 vCPUs (Intel Xeon).", "r²SCAN+rVV10 single point of a slab in our DFT code, 2 runs (95 atoms): 286 to 460 s each on 32 vCPUs (AMD EPYC).", "r²SCAN+rVV10 single point of a slab in our DFT code, 3 runs (45 to 50 atoms): 90 to 169 s each on 16 vCPUs (AMD EPYC, Intel Xeon).", "potentials and band edges of a bulk crystal in our DFT code, in r²SCAN+rVV10 (5 atoms): 4 s on 16 vCPUs (AMD EPYC).", "r²SCAN+rVV10 relaxation of a slab in our DFT code (50 atoms): 77 s on 8 vCPUs (AMD EPYC).", "search of a film's placings with the learned potential PET-MAD and D3 (95 atoms): 45 s on 16 vCPUs (AMD EPYC).", "r²SCAN+rVV10 relaxation of a slab in our DFT code (95 atoms): 397 s on 16 vCPUs (Intel Xeon).", "HSE06 band edges of CaMg₂Bi₂, at listed points and over the zone, in our DFT code (5 atoms): 13 s on 16 vCPUs (AMD EPYC).", "HSE06 band edges of CaMg₂Bi₂ over the zone, without and with spin–orbit coupling, each started from r²SCAN, in our DFT code (5 atoms): 109 s on 16 vCPUs (Intel Xeon)."]}